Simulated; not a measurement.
{"formula": "CsAgNpSe3", "space_group": "Cmcm", "property": "effective masses", "method": {"name": "r²SCAN+rVV10 without spin–orbit coupling or phonons, as the bare bands' conductivity masses, averaged over each edge's carriers at 300 K", "program": "The DFT code and BoltzTraP2 26.3.1", "known_error": "We have no test on magnets or on bands as narrow as its electrons', whose masses depend strongly on the functional, and whose real carriers often hop as small polarons."}, "notes": ["A carrier's mass is the harmonic mean over directions.", "The distance to the next band is the least at one k-point, among the states within 0.1 eV of the edge.", "A density-of-states mass is that of one band with both spins which would hold as many carriers.", "The moments are held in their order, which a real crystal may have lost at 300 K. Another order, even of nearly the same energy, can halve or double a heavy mass.", "In reality an actinide's 5f bands are much changed by spin–orbit coupling and by correlation, which are left out, so the figures for any edge that is made of them are only a rough guide.", "Coordinates of k are in the reciprocal axes of the conventional cell.", "The remaining notes are on the crystal's structure and ground state.", "A partly filled 5f shell has several states in r²SCAN, and a calculation can end in one that is up to 0.1 eV per atom above the lowest, with another gap and another ranking of the magnetic orders.", "The ground state's moments on neptunium are the spins alone, without the orbital moments that spin–orbit coupling brings. The real moments on neptunium, and their order, may be quite different, or they may vanish.", "r²SCAN puts the filled 5f levels of neptunium too high and the empty ones too low, so the real gap may be much wider than r²SCAN's.", "With spin–orbit coupling a gap in r²SCAN+rVV10 is usually too narrow, so it needn't be nearer the real one than the gap without.", "r²SCAN+rVV10 can choose the wrong magnetic order, or give one to a crystal that really has none."], "caution": "Some of these results are doubtful; see the notes after them.", "structure": {"cell": {"a": 4.237, "b": 15.598, "c": 10.841}, "sites": [["Cs", "4c", 0, 0.255, 0.25], ["Ag", "4c", 0, 0.5421, 0.25], ["Np", "4a", 0, 0, 0], ["Se", "4c", 0, 0.9409, 0.25], ["Se", "8f", 0, 0.3795, 0.5395]], "relaxed_in": "r²SCAN+rVV10", "starting_structure": "a guess, made by putting other elements into another crystal's structure, and relaxing or resizing it with learned potentials"}, "values": {"electron_mass_mₑ": 4.4, "electron_masses_by_direction_mₑ": {"along a": 2.8, "along c": 3.3, "along b": 38}, "electron_density_of_states_mass_mₑ": 6.3, "effective_density_of_conduction_states_at_300_K_per_cm3": 4e+20, "conduction_bottom_at": "near k = (0.4, 0, 0)", "distance_to_the_next_conduction_band_of_its_spin_eV": 0.0, "distance_to_the_conduction_bottom_of_the_other_spin_eV": 0.93, "hole_mass_mₑ": 1.4, "hole_masses_by_direction_mₑ": {"along a": 0.83, "along c": 1.1, "along b": 25}, "hole_density_of_states_mass_mₑ": 1.6, "effective_density_of_valence_states_at_300_K_per_cm3": 5e+19, "valence_top_at": "zone-boundary point k = (0, 1, 0)", "distance_to_the_next_valence_band_of_its_spin_eV": 0.02, "distance_to_the_valence_top_of_the_other_spin_eV": 0.16}, "ground_state": {"method": "r²SCAN+rVV10", "program": "dft", "energy_above_hull_meV_per_atom": 0, "magnetic_order": "ferromagnetic", "kind_of_order_is_decided_in_this_method": false}, "notes_on_the_results": {"notes": ["HSE06 puts the conduction bottom at zone-boundary point k = (0.5, 0.5, 0), so the electrons' masses may differ from these.", "HSE06 puts the valence top at Γ, so the holes' masses may differ from these.", "The gap of these bands, 0.79 eV, is well under HSE06's, 1.62, so their edges may be other states than the real ones, or have other shapes.", "The remaining notes are on the crystal's structure and ground state.", "The magnetic order is undecided, since the states that were compared may fill their orbitals differently."]}, "run_times": {"this_property": ["r²SCAN+rVV10 single point with band energies, 7 runs (12 atoms, 288 k-points, spin-polarised): from 5.2 min (bands at 1 k-point) to 18 min (bands at 40 k-points) on 16 vCPUs, summing to 80 min.", "BoltzTraP2, band interpolation and Boltzmann transport (12 atoms, 16 bands, 495 irreducible k-points): 14 s on 4 vCPUs (AMD EPYC).", "Together these used 21 vCPU-hours."]}}